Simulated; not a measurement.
{"formula": "IrOCl3", "space_group": "P4_2/mnm", "property": "Bader charges", "method": {"name": "r²SCAN+rVV10, with Bader's analysis of the density", "program": "our DFT code", "known_error": "In our tests on over 100 crystals, our DFT code's and VASP's mean charges of an element differed by 0.01 e in the median, and by about 0.3 e at most, in perchlorates, where our DFT code's match a calculation with all the electrons."}, "notes": ["A Bader charge is not an oxidation state: in a salt it's usually smaller, and in an alloy it also counts how the atoms share the space.", "Our own script averages the atoms' charges, and gives any maximum of the density on a bond between two like atoms of a non-metal or metalloid to those atoms.", "Electrons between the atoms, as in an electride, count as an atom's unless the density has a maximum there.", "The values leave out spin–orbit coupling.", "The remaining notes are on the crystal's structure and ground state.", "Without a U, r²SCAN+rVV10 can turn an insulating oxide or halide with moments into a metal.", "r²SCAN+rVV10 can give a metal moments that are too large, or that the real one lacks, and can choose the wrong order."], "caution": "The crystal's structure or ground state is in some doubt; see the notes after the results.", "structure": {"cell": {"a": 10.489, "c": 3.657}, "sites": [["Ir", "4f", 0.1205, 0.1205, 0], ["O", "4g", 0.3831, 0.6169, 0], ["Cl", "4g", 0.1096, 0.8904, 0], ["Cl", "8i", 0.1155, 0.3386, 0]], "relaxed_in": "r²SCAN+rVV10", "starting_structure": "a guess, made by putting other elements into another crystal's structure, and relaxing or resizing it with learned potentials"}, "values": {"mean_charges_e": {"Ir": 1.68, "O": -0.79, "Cl": -0.3}, "mean_basin_volumes_Å3": {"Ir": 12.8, "O": 11.7, "Cl": 25.4}}, "ground_state": {"method": "r²SCAN+rVV10", "program": "our DFT code", "energy_above_hull_meV_per_atom": 19, "magnetic_order": "antiferromagnetic", "kind_of_order_is_decided_in_this_method": false}, "notes_on_the_results": {"notes": ["The remaining notes are on the crystal's structure and ground state.", "Learned potentials relaxed some other structures of this formula and put them higher, and DFT didn't calculate them, so one may still be lower.", "The magnetic order is undecided, since the lowest states are too close to rank with confidence.", "Spin–orbit coupling takes the ground state's density of states at the Fermi level from 0.49 to 0.80 per eV per atom. So large a change may come from a sharp peak, and is then unreliable.", "Spin–orbit coupling takes the ground state's largest spin moment from 0.27 to 0.04 μB."]}, "run_times": {"this_property": ["Our DFT code, r²SCAN+rVV10 single point with Bader charges (40 atoms, 128 k-points, spin-polarised): 2.6 min on 16 vCPUs (AMD EPYC)."]}}